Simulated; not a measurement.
{"formula": "K2CoTe3O12", "space_group": "R-3m", "property": "orbital make-up of the electronic states", "method": {"name": "r²SCAN, with Löwdin's projections of the states", "program": "our DFT code", "known_error": "In our tests on 61 crystals, our DFT code and VASP agreed within 0.05 eV on a centre and 1 point on a share nine times in ten, but another choice of orbitals often changes a share by 10 to 60% of itself, and typically moves a centre by 0.1 eV, or by 0.3 for an early metal's d and 0.7 for a metal's p."}, "notes": ["Our DFT code projects the states on free atoms' orbitals, made orthogonal by Löwdin's method, and our own script averages over energy, so counts and shares are approximate.", "A shell's centre is the mean energy of the middle 80% of its filled states, over all its element's atoms, and its marks are the means around their 10% and 90% points. Its count includes its share of the bonds, so a formally empty shell has one too.", "What a shell has below the lowest energy that is counted, as in the 2s bands of N, O and F, is left out, so its count can be short.", "Energies are from the valence-band top, and states are counted down to −12 eV, or −17 for K 3p and Te 5s. A shell may have gaps between its marks, so its centre is a mean and needn't be a level. Weight in a distant band can pull a mark far out, and the centre too.", "The shares of the highest filled and the lowest empty state are means over any states that are degenerate with them. Those within 0.3 eV can differ, since a flatter band nearby can outweigh that state.", "The rest of the states lies in shells that aren't named, such as most elements' outer s, or in no orbital, as between the atoms. Most metals' empty p shells aren't projected on, so their neighbours' counts and shares take in part of that weight.", "These states are calculated without spin–orbit coupling, which would split Te 5p.", "The remaining notes are on the crystal's structure and ground state.", "r²SCAN can choose the wrong magnetic order, or give one to a crystal that really has none."], "caution": "The crystal's structure or ground state is in some doubt; see the notes after the results.", "structure": {"cell": {"a": 7.127, "c": 16.758}, "sites": [["K", "6c", 0, 0, 0.3663], ["Co", "3a", 0, 0, 0], ["Te", "9d", 0.5, 0, 0.5], ["O", "18h", 0.1282, 0.8718, 0.9418], ["O", "18h", 0.1319, 0.8681, 0.1964]], "relaxed_in": "r²SCAN", "starting_structure": "a guess, made by putting other elements into another crystal's structure, and relaxing or resizing it with learned potentials"}, "values": {"filled_shells": {"K 3p": {"electrons_per_atom": 6.0, "centre_eV": -11.98, "lower_mark_eV": -12.0, "upper_mark_eV": -11.9}, "Co 3d": {"electrons_per_atom": 6.9, "centre_eV": -2.91, "lower_mark_eV": -5.8, "upper_mark_eV": -0.5}, "Te 5s": {"electrons_per_atom": 0.7, "centre_eV": -10.47, "lower_mark_eV": -11.7, "upper_mark_eV": -5.8}, "Te 5p": {"electrons_per_atom": 1.3, "centre_eV": -6.4, "lower_mark_eV": -9.0, "upper_mark_eV": -3.3}, "O 2p": {"electrons_per_atom": 5.0, "centre_eV": -3.16, "lower_mark_eV": -7.0, "upper_mark_eV": -1.1}}, "shares_within_0.3_eV_of_the_valence_band_top_percent": {"O 2p": 53, "Co 3d": 45, "the rest": 2}, "shares_within_0.3_eV_of_the_conduction_band_bottom_percent": {"Co 3d": 67, "O 2p": 30, "Te 5p": 1, "the rest": 2}, "shares_of_the_highest_filled_state_percent": {"O 2p": 54, "Co 3d": 45, "the rest": 1}, "shares_of_the_lowest_empty_state_percent": {"Co 3d": 71, "O 2p": 26, "Te 5p": 2, "the rest": 2}}, "ground_state": {"method": "r²SCAN", "program": "our DFT code", "energy_above_hull_meV_per_atom": 0, "magnetic_order": "antiferromagnetic"}, "notes_on_the_results": {"notes": ["The highest energy at which K 3p holds most of the states is −11.88 eV, and the next band begins 0.05 eV above that.", "The remaining notes are on the crystal's structure and ground state.", "In its magnetic order, a distortion strains the crystal by up to 0.4% and shifts atoms by up to 0.04 Å, which is averaged out in the structure that is given.", "Without a U, the gap in r²SCAN of a compound with moments on an open d shell can be several times too narrow."]}, "run_times": {"this_property": ["Our DFT code, r²SCAN single point with density of states (36 atoms, 5×5×5 k-mesh, 10×10×10 k-mesh for the density of states, spin-polarised): 9.0 min on 16 vCPUs (Intel Xeon)."]}}